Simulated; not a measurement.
{"formula": "Ag4P3Se4", "space_group": "P-1", "property": "effective masses", "method": {"name": "r²SCAN without spin–orbit coupling or phonons, as the bare bands' conductivity masses, averaged over each edge's carriers at 300 K", "program": "The DFT code and BoltzTraP2 26.3.1", "known_error": "In our tests against HSE06 with spin–orbit coupling, r²SCAN's mean masses were 8% off for the electrons of 12 semiconductors and 13% off for the holes of nine, which were mostly too light."}, "notes": ["A carrier's mass is the harmonic mean over directions.", "The distance to the next band is the least at one k-point, among the states within 0.1 eV of the edge.", "Coordinates of k are in the reciprocal axes of the conventional cell.", "The remaining notes are on the crystal's structure and ground state.", "r²SCAN puts Cu's and Ag's filled d levels too high, so such a compound's gap is typically 0.6 to 1.1 eV too narrow, and can close."], "structure": {"cell": {"a": 6.623, "b": 7.44, "c": 11.425, "alpha": 74.45, "beta": 75.94, "gamma": 76.26}, "sites": [["Ag", "2i", 0.0812, 0.3862, 0.2249], ["Ag", "2i", 0.2803, 0.7485, 0.7963], ["Ag", "2i", 0.3528, 0.4261, 0.3858], ["Ag", "2i", 0.3617, 0.0083, 0.227], ["P", "2i", 0.1612, 0.9345, 0.4549], ["P", "2i", 0.346, 0.1028, 0.5108], ["P", "2i", 0.4274, 0.468, 0.9301], ["Se", "2i", 0.2073, 0.6371, 0.5733], ["Se", "2i", 0.2306, 0.2453, 0.0305], ["Se", "2i", 0.2518, 0.1031, 0.7121], ["Se", "2i", 0.2825, 0.6789, 0.1827]], "relaxed_in": "r²SCAN", "starting_structure": "a guess, made by putting other elements into another crystal's structure, and relaxing or resizing it with learned potentials"}, "values": {"electron_mass_mₑ": 0.49, "electron_masses_by_direction_mₑ": {"at 26° from [11−1]": 0.38, "at 17° from the normal to the ac plane": 0.42, "at 4° from [101]": 0.9}, "electron_density_of_states_mass_mₑ": 0.82, "effective_density_of_conduction_states_at_300_K_per_cm3": 1.8e+19, "conduction_bottom_at": "near k = (0.32, −0.17, 0.39)", "distance_to_the_next_conduction_band_eV": 0.41, "hole_mass_mₑ": 1.8, "hole_masses_by_direction_mₑ": {"at 18° from the normal to the bc plane": 1.0, "at 17° from the normal to the ab plane": 2.5, "at 21° from b": 3.5}, "hole_density_of_states_mass_mₑ": 3.5, "effective_density_of_valence_states_at_300_K_per_cm3": 1.7e+20, "valence_top_at": "near k = (−0.1, 0.34, 0.27)", "distance_to_the_next_valence_band_eV": 0.08}, "ground_state": {"method": "r²SCAN", "program": "dft", "energy_above_hull_meV_per_atom": 0, "magnetic_order": "none"}, "run_times": {"this_property": ["r²SCAN single point with band energies, 5 runs (22 atoms, 18 k-points): from 22 s (bands at 61 k-points) to 72 s (bands at 320 k-points) on 16 vCPUs (AMD EPYC), summing to 4.4 min.", "BoltzTraP2, band interpolation and Boltzmann transport (22 atoms, 5 bands, 544 irreducible k-points): 6 s on 4 vCPUs (AMD EPYC).", "Together these used 71 vCPU-minutes."]}}